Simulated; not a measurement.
{"formula": "B4TeO8", "space_group": "C2/c", "property": "orbital make-up of the electronic states", "method": {"name": "r²SCAN, with Löwdin's projections of the states", "program": "our DFT code", "known_error": "In our tests on 61 crystals, our DFT code and VASP agreed within 0.05 eV on a centre and 1 point on a share nine times in ten, but another choice of orbitals often changes a share by 10 to 60% of itself, and typically moves a centre by 0.1 eV, or by 0.3 for an early metal's d and 0.7 for a metal's p."}, "notes": ["Our DFT code projects the states on free atoms' orbitals, made orthogonal by Löwdin's method, and our own script averages over energy, so counts and shares are approximate.", "A shell's centre is the mean energy of the middle 80% of its filled states, over all its element's atoms, and its marks are the means around their 10% and 90% points. Its count includes its share of the bonds, so a formally empty shell has one too.", "What a shell has below the lowest energy that is counted, as in the 2s bands of N, O and F, is left out, so its count can be short.", "Energies are from the valence-band top, and states are counted down to −12 eV, or −17 for Te 5s. A shell may have gaps between its marks, so its centre is a mean and needn't be a level. Weight in a distant band can pull a mark far out, and the centre too.", "The shares of the highest filled and the lowest empty state are means over any states that are degenerate with them. Those within 0.3 eV can differ, since a flatter band nearby can outweigh that state.", "The rest of the states lies in shells that aren't named, such as most elements' outer s, or in no orbital, as between the atoms.", "These states are calculated without spin–orbit coupling, which would split Te 5p.", "The remaining notes are on the crystal's structure and ground state.", "The gap in r²SCAN is typically 20 to 30% too narrow, by our tests."], "structure": {"cell": {"a": 15.735, "b": 4.236, "c": 7.444, "beta": 114.77}, "sites": [["B", "8f", 0.1409, 0.1788, 0.492], ["B", "8f", 0.1958, 0.3037, 0.1996], ["Te", "4e", 0, 0.5466, 0.25], ["O", "8f", 0.0487, 0.2698, 0.4795], ["O", "8f", 0.1315, 0.3076, 0.2986], ["O", "8f", 0.1583, 0.1475, 0.0151], ["O", "8f", 0.2158, 0.3544, 0.6646]], "relaxed_in": "r²SCAN", "starting_structure": "a guess, made by putting other elements into another crystal's structure, and relaxing or resizing it with learned potentials"}, "values": {"filled_shells": {"B 2p": {"electrons_per_atom": 1.1, "centre_eV": -6.02, "lower_mark_eV": -8.4, "upper_mark_eV": -2.9}, "Te 5s": {"electrons_per_atom": 1.6, "centre_eV": -8.48, "lower_mark_eV": -10.9, "upper_mark_eV": -0.8}, "Te 5p": {"electrons_per_atom": 1.9, "centre_eV": -4.41, "lower_mark_eV": -7.2, "upper_mark_eV": -1.2}, "O 2p": {"electrons_per_atom": 4.9, "centre_eV": -3.61, "lower_mark_eV": -8.2, "upper_mark_eV": -0.7}}, "shares_within_0.3_eV_of_the_valence_band_top_percent": {"O 2p": 91, "Te 5p": 3, "Te 5s": 3, "B 2p": 1, "the rest": 2}, "shares_within_0.3_eV_of_the_conduction_band_bottom_percent": {"Te 5p": 64, "O 2p": 21, "B 2p": 3, "Te 5s": 1, "the rest": 11}, "shares_of_the_highest_filled_state_percent": {"O 2p": 88, "Te 5p": 6, "Te 5s": 4, "the rest": 2}, "shares_of_the_lowest_empty_state_percent": {"Te 5p": 64, "O 2p": 19, "B 2p": 3, "Te 5s": 1, "the rest": 13}}, "ground_state": {"method": "r²SCAN", "program": "our DFT code", "energy_above_hull_meV_per_atom": 11, "magnetic_order": "none"}, "run_times": {"this_property": ["Our DFT code, r²SCAN single point with density of states (26 atoms, 144 k-points, 1,568-point k-mesh for the density of states): 52 s on 16 vCPUs (AMD EPYC)."]}}